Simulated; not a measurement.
{"material": "Pn-3m SiC₂N₄(100) on Pa-3 RuTe₂(100)", "family": "junctions of semiconductors and insulators", "design": {"substrate": "RuTe2", "film": "SiC2N4", "fit": 1}, "method": "One abrupt interface between two stoichiometric slabs in vacuum, at 0 K, with the film strained to the substrate. Indices are on the axes of each space group's standard setting. Each crystal was relaxed beforehand in r²SCAN+rVV10 in VASP. The learned potential PET-MAD ranked its faces and endings, and with D3 chose the arrangement, and but for magnetic metals and some other magnets set the film's thinning and inner displacements and each slab's far face, which DFT holds as they are. r²SCAN+rVV10 in our DFT code (PAW, 480 eV, dipole correction) relaxed up to 6 Å on each side of the interface, and the same atoms of each slab alone, for up to three pairs of endings. The values are those of the pair with the highest work of separation less the cost of its two cuts, which is the potential's less what the bare slabs gain in DFT. Band edges are those of the unstrained bulk crystals in HSE06, plus any spin–orbit shift from r²SCAN in VASP, lined up by the atoms' potentials in each slab's middle, and followed to the interface along any field there.", "check_against_measurements": {"summary": "The valence offsets were compared with published measurements on 103 pairs, whatever face was measured, and the conduction offsets on 40, many of them derived from measured gaps. They were 0.91 and 0.93 eV off (root mean square). Half of the valence offsets were within 0.38 eV, but 19 missed by over 1 eV, and the worst by 3.9 eV. Sorted afterwards, those with a face that is said to be made neutral by a partly filled plane, or with a warning of a field, did no better than predicting no change, and those with a gap of over 6 eV were about 1.2 eV off. The work and the dipole are unchecked. About a fifth of the library was added after this comparison: most of its magnets, ordered alloys and semimetals, every crystal of over 24 atoms, and those with Pr, Nd or a noble gas.", "properties": {"valence offset": {"bar": "missed, with a mean error in a change of 0.92 eV, against a bar of 0.35 and 1.76 for predicting no change", "least_change_taken_as_resolved": "0.95 eV"}, "conduction offset": {"bar": "missed, with a mean error in a change of 0.70 eV, against a bar of 0.35 and 1.42 for predicting no change", "least_change_taken_as_resolved": "0.95 eV"}}}, "warnings": ["Nothing tests how far the two crystals would react in time, or whether this interface could be grown. Other faces, endings or oxygen contents can give very different values."], "caution": "Some of these results are doubtful; see the notes after them.", "substrate": {"formula": "RuTe2", "space_group": "Pa-3", "lattice_lengths_A": [6.417, 6.417, 6.417], "face": "(100)", "cells_in_the_ending": 1, "outer_planes_before_relaxing": "Te₂, Ru₂ at 0.8 Å, Te₂ at 1.6 Å", "on_the_relaxed_bare_face": "each element's outermost atom lies at a depth of 0.0 Å for Te and 0.9 Å for Ru", "hse06_gap_eV": 0.7, "r2scan_rvv10_gap_without_spin_orbit_coupling_eV": 0.26, "spin_orbit_coupling_included": true, "bare_ionisation_energy_eV": 5.64, "bare_electron_affinity_eV": 4.93}, "film": {"formula": "SiC2N4", "space_group": "Pn-3m", "lattice_lengths_A": [6.639, 6.639, 6.639], "face": "(100)", "cells_in_the_ending": 1, "outer_planes_before_relaxing": "N, C at 0.7 Å, N at 1.4 Å, Si at 2.4 Å (the cut goes through a plane of N₂, and leaves it partly filled, with N)", "on_the_relaxed_bare_face": "each element's outermost atom lies at a depth of 0.0 Å for N, 0.1 Å for C and 0.9 Å for Si", "note": "The lattice lengths are the unstrained crystal's, and the bare levels the strained film's.", "hse06_gap_eV": 5.56, "r2scan_rvv10_gap_without_spin_orbit_coupling_eV": 4.79, "spin_orbit_coupling_included": false, "bare_ionisation_energy_eV": 8.6, "bare_electron_affinity_eV": 3.04}, "fit": "1 cell of SiC₂N₄(100) on 1 of RuTe₂(100), with [010] along [010], in 41.2 Å² and 84 atoms; the film is strained by −3.4% and −3.4% in the plane and +0.1% along its normal", "values": {"valence_offset_eV": -0.45, "conduction_offset_eV": 4.41, "work_of_separation_J_per_m2": 1.01, "shortest_distance_across_A": 1.97, "interface_dipole_eV": 2.51, "alignment": "straddling (type I), with the lower conduction edge in RuTe₂ and the higher valence edge in RuTe₂"}, "standard_errors": {"valence_offset_eV": 0.08, "conduction_offset_eV": 0.08, "interface_dipole_eV": 0.08}, "definitions": {"valence_offset_eV": "The film's valence edge less the substrate's.", "conduction_offset_eV": "The film's conduction edge less the substrate's.", "work_of_separation_J_per_m2": "The energy to part the interface into two relaxed slabs, with the film still strained.", "shortest_distance_across_A": "The shortest distance between an atom of the substrate and one of the film.", "interface_dipole_eV": "How far joining raises the film's levels against the substrate's, from where a common vacuum level puts them.", "standard_errors": "Rough allowances for tied endings, a field in a slab, charge in r²SCAN's bands or a semimetal's gap on the k-mesh. They aren't statistical, and leave out the method's own error."}, "search": ["the learned potential PET-MAD, with D3's dispersion, relaxed 32 placings, and has a work of separation of 1.24 J/m² for this one", "RuTe₂ ends, before relaxing and in one cell of its face, in Te₂, Ru₂ at 0.8 Å, Te₂ at 1.6 Å", "SiC₂N₄ ends, before relaxing and in one cell of its face, in N, C at 0.7 Å, N at 1.4 Å, Si at 2.4 Å (the cut goes through a plane of N₂, and leaves it partly filled, with N)"], "other_endings": [], "bonding": "shortest distance across 1.97 Å (N–Ru, the film's atom first); contacts within 1.17 times their covalent radii and 0.7 Å of both atoms' shortest: N–Ru 2.4 per nm² at 1.97 Å, Si–Ru 2.4 per nm² at 2.44 Å", "structure": {"cell_A": [[6.417, 0.0, 0.0], [0.0, 6.417, 0.0], [0.0, 0.0, 53.76]], "symbols": "Te Te Ru Ru Te Te Te Te Ru Ru Te Te Te Te Ru Ru Te Te Te Te Ru Ru Te Te Te Te Ru Ru Te Te Te Te Ru Ru Te Te Te Te Ru Ru Te Te N C N Si N N C C N N Si N N C C N N Si N N C C N N Si N N C C N N Si N N C C N N Si N C N", "substrate_atoms": 42, "positions_from_the_learned_potential_A": [[4.05, 5.57, 6.99], [5.56, 2.36, 6.99], [6.34, 0.07, 7.96], [3.27, 3.27, 7.96], [2.39, 0.84, 8.54], [0.81, 4.05, 8.54], [4.04, 4.05, 10.23], [5.58, 0.84, 10.23], [6.41, 3.21, 11.01], [3.21, 6.41, 11.01], [2.39, 2.39, 11.83], [0.81, 5.6, 11.83], [4.02, 5.6, 13.41], [5.6, 2.39, 13.41], [0.0, 0.0, 14.22], [3.21, 3.21, 14.22], [2.39, 0.81, 15.04], [0.81, 4.02, 15.04], [4.02, 4.02, 16.62], [5.6, 0.81, 16.62], [0.0, 3.21, 17.43], [3.21, 0.0, 17.43], [2.39, 2.39, 18.24], [0.81, 5.6, 18.24], [4.02, 5.6, 19.82], [5.6, 2.39, 19.82], [0.0, 0.0, 20.64], [3.21, 3.21, 20.64], [2.39, 0.81, 21.45], [0.81, 4.02, 21.45], [4.02, 4.03, 23.04], [5.61, 0.82, 23.04], [0.01, 3.21, 23.84], [3.21, 0.02, 23.83], [2.38, 2.4, 24.64], [0.83, 5.6, 24.66], [4.03, 5.67, 26.27], [5.63, 2.41, 26.33], [0.05, 0.01, 27.09], [3.15, 3.22, 26.96], [2.38, 0.88, 27.86], [0.8, 4.06, 27.89], [5.11, 2.16, 46.77], [6.23, 1.96, 46.5], [1.04, 1.66, 46.16], [1.91, 2.71, 45.28], [3.18, 2.35, 44.31], [1.42, 4.28, 45.08], [4.16, 1.71, 43.97], [1.24, 5.18, 44.28], [5.12, 1.16, 43.54], [1.06, 6.1, 43.53], [6.28, 0.41, 42.57], [0.61, 1.63, 41.68], [5.55, 5.61, 41.67], [1.47, 2.03, 40.95], [4.66, 5.24, 40.93], [2.33, 2.4, 40.2], [3.78, 4.87, 40.17], [3.06, 3.62, 39.27], [4.29, 2.89, 38.34], [1.84, 4.37, 38.36], [4.67, 2.03, 37.59], [1.45, 5.24, 37.61], [5.06, 1.15, 36.86], [1.1, 6.11, 36.86], [6.28, 0.42, 35.95], [0.61, 1.63, 35.03], [5.55, 5.61, 35.02], [1.47, 2.03, 34.3], [4.66, 5.24, 34.28], [2.33, 2.4, 33.55], [3.78, 4.87, 33.52], [3.1, 3.6, 32.62], [4.32, 2.79, 31.79], [1.94, 4.29, 31.61], [4.95, 2.28, 30.91], [1.44, 5.23, 31.05], [5.64, 1.81, 30.03], [0.94, 6.16, 30.46], [6.01, 0.23, 29.48], [4.71, 5.65, 30.01], [4.19, 4.72, 29.39], [3.7, 3.82, 28.8]], "relaxed_positions_A": [[4.05, 5.57, 6.99], [5.56, 2.36, 6.99], [6.34, 0.07, 7.96], [3.27, 3.27, 7.96], [2.39, 0.84, 8.54], [0.81, 4.05, 8.54], [4.04, 4.05, 10.23], [5.58, 0.84, 10.23], [6.41, 3.21, 11.01], [3.21, 6.41, 11.01], [2.39, 2.39, 11.83], [0.81, 5.6, 11.83], [4.02, 5.6, 13.41], [5.6, 2.39, 13.41], [0.0, 0.0, 14.22], [3.21, 3.21, 14.22], [2.39, 0.81, 15.04], [0.81, 4.02, 15.04], [4.02, 4.02, 16.62], [5.6, 0.81, 16.62], [0.0, 3.21, 17.43], [3.21, 0.0, 17.43], [2.39, 2.39, 18.24], [0.81, 5.6, 18.24], [4.02, 5.6, 19.82], [5.6, 2.39, 19.82], [0.0, 0.0, 20.64], [3.21, 3.21, 20.64], [2.39, 0.81, 21.45], [0.81, 4.02, 21.45], [4.03, 4.02, 23.03], [5.61, 0.82, 23.04], [0.01, 3.2, 23.85], [3.21, -0.0, 23.84], [2.4, 2.4, 24.65], [0.81, 5.59, 24.65], [4.04, 5.66, 26.23], [5.63, 2.41, 26.32], [0.03, 0.0, 27.12], [3.18, 3.19, 27.08], [2.31, 0.91, 27.79], [0.79, 4.06, 27.93], [5.14, 2.2, 46.8], [6.26, 1.99, 46.53], [1.07, 1.7, 46.19], [1.93, 2.74, 45.31], [3.2, 2.38, 44.34], [1.45, 4.32, 45.11], [4.18, 1.74, 44.0], [1.26, 5.21, 44.32], [5.14, 1.19, 43.58], [1.09, 6.13, 43.56], [6.31, 0.44, 42.6], [0.64, 1.66, 41.71], [5.58, 5.64, 41.7], [1.5, 2.06, 40.98], [4.69, 5.27, 40.96], [2.36, 2.43, 40.24], [3.81, 4.9, 40.21], [3.09, 3.65, 39.3], [4.31, 2.92, 38.37], [1.87, 4.4, 38.39], [4.7, 2.06, 37.62], [1.48, 5.27, 37.64], [5.09, 1.18, 36.89], [1.13, 6.15, 36.9], [6.31, 0.45, 35.98], [0.64, 1.66, 35.06], [5.58, 5.64, 35.05], [1.5, 2.06, 34.33], [4.69, 5.27, 34.31], [2.36, 2.43, 33.59], [3.81, 4.9, 33.56], [3.13, 3.62, 32.66], [4.38, 2.85, 31.84], [1.99, 4.3, 31.62], [5.05, 2.35, 30.98], [1.45, 5.24, 31.08], [5.78, 1.9, 30.12], [0.92, 6.16, 30.51], [6.04, 0.31, 29.5], [4.63, 5.84, 30.01], [4.22, 4.84, 29.42], [3.81, 3.89, 28.81]], "largest_force_eV_per_A": 0.047}, "notes_on_the_results": {"warnings": ["The slab of SiC₂N₄ carries a field, by which its levels are put 0.54 eV higher at the interface than in its middle. The values are less sure for that.", "SiC₂N₄'s bare levels, and so the dipole, are those of its partly filled plane, and may be far from a real surface's. So may the line-up, where the crystals hardly bond.", "The joined cell has next to no gap in r²SCAN, so the offsets depend on how the states there are filled.", "The joined cell has rearranged, moving an atom of N in SiC₂N₄ by 2.2 Å, and another search could end elsewhere.", "Alone, the slab of SiC₂N₄ has rearranged, moving an atom of N by 2.7 Å. Its bare levels are that slab's, and the work is measured against it."]}, "run_times": ["structure search with the learned potential PET-MAD and D3 (84 atoms): 346 s on 16 vCPUs (AMD EPYC).", "r²SCAN+rVV10 potentials and edges of a bulk crystal in our DFT code, 2 runs (12 to 14 atoms): 5 to 9 s each on 16 vCPUs (AMD EPYC).", "HSE06 band edges of a bulk crystal in our DFT code, 2 runs (12 to 14 atoms): 7 to 16 s each on 16 vCPUs (AMD EPYC, Intel Xeon).", "r²SCAN+rVV10 relaxation of a slab in our DFT code, 3 runs (42 to 84 atoms): 88 to 1,335 s each on 16 vCPUs (Intel Xeon).", "r²SCAN+rVV10 single point of a slab in our DFT code, 3 runs (42 to 84 atoms): 32 to 259 s each on 16 vCPUs (Intel Xeon)."]}